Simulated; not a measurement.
{"formula": "Ba3SrPo4", "space_group": "Cmmm", "property": "band gap", "method": {"name": "HSE06, without phonons or spin–orbit coupling, but for the values that name the coupling", "program": "dft", "known_error": "We have no test against measurement on compounds of Po or At, and in our tests on 56 of Tl, Pb or Bi, HSE06 without spin–orbit coupling missed the measured gap by 0.5 eV on average, and was usually too wide."}, "notes": ["The change that spin–orbit coupling makes to the gap is from HSE06 made self-consistent with it.", "In our tests on 16 gaps under 4 eV, HSE06 with the coupling was 0.2 eV narrower than measured on average, and it can be 1 eV narrower in an ionic crystal.", "Coordinates of k are in the reciprocal axes of the conventional cell.", "The remaining notes are on the crystal's structure and ground state.", "Nearly all the compounds of Po from which the hull is built are copies of like elements' compounds, so a missing competing phase is likelier than usual."], "structure": {"cell": {"a": 9.995, "b": 14.135, "c": 4.997}, "sites": [["Ba", "2a", 0, 0, 0], ["Ba", "4f", 0.25, 0.25, 0.5], ["Sr", "2b", 0.5, 0, 0], ["Po", "4h", 0.2582, 0, 0.5], ["Po", "4i", 0, 0.2541, 0]], "relaxed_in": "r²SCAN+rVV10", "starting_structure": "a guess, made by putting other elements into another crystal's structure, with its cell estimated from like compounds, by learned potentials and a fit to DFT's volumes"}, "values": {"band_gap_eV": 2.07, "gap_type": "direct", "valence_top_at": "Γ", "conduction_bottom_at": "Γ", "least_direct_gap_eV": 2.07, "band_gap_with_spin_orbit_eV": 1.26, "least_direct_gap_with_spin_orbit_eV": 1.26}, "ground_state": {"method": "r²SCAN+rVV10", "program": "dft", "energy_above_hull_meV_per_atom": 8, "band_gap_eV": 1.75, "band_gap_with_spin_orbit_eV": 1.02, "magnetic_order": "none"}, "notes_on_the_results": {"notes": ["The conduction bands are as low at the zone-boundary point k = (0, 1, 0.5), to within 0.01 eV."]}, "run_times": {"this_property": ["HSE06 single point with band energies, 2 runs (8 atoms): 22 s (12 k-points, bands at 1 k-point) and 40 s (45 k-points, bands at 3 k-points) on 16 vCPUs (Intel Xeon).", "HSE06+SOC single point with band energies (8 atoms, 12 k-points, bands at 1 k-point): 6.3 min on 16 vCPUs (Intel Xeon).", "Together these used 2.0 vCPU-hours."]}}